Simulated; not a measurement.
{"film": "amorphous In–Hf oxide (In:Hf = 5:1)", "defect": "an oxygen vacancy", "series": "Oxygen vacancies in amorphous In–Hf oxide (In:Hf = 5:1), from site to site", "method": "Plane-wave PAW DFT in our DFT code, at the one k-point (¼, ¼, ¼) and at the film's own fixed lattice. r²SCAN found the structures, with the middle of a smooth cutoff at 330 eV in the searches and then at 540 eV. HSE06, DD-PBE0 and HISS are single points at those structures, at 510 eV. DD-PBE0 has 1/ε∞ = 0.243 of exact exchange, by the film's calculated ε∞, and HISS is a double range-separated hybrid. An even number of electrons was relaxed without spin, and then tested for a lower magnetic state in r²SCAN, but in the hybrids only at saddles with a narrow gap. \"HSE06, relaxed\" is no single point, but has each structure converged again in HSE06. At each charge DFT relaxed starting structures about the site, and for a full shell that stayed there a learned potential proposed more. The lowest form at the site was taken, which needn't be the lowest in the cell. Where hops were searched, it then settled, step by step, into any lower minimum that it reaches with its electrons kept, either over less than 0.2 eV or, if that minimum is no hop away, by a way no higher than its lowest hop. Values are for the settled form unless they say otherwise. A vacancy lies at that O site of the perfect film which is left over when all O are matched to those by the least movement, so it can move while trapped electrons stay on some of the same metals. An ionised one often settles at another site, and its main level then includes that move. Annealing, which wasn't done, would let an ionised one find lower sites and the glass close up further about it, and so raise its levels. Where no other start held two electrons, some moved metals or an O by 1 to 3 Å to make room for them, and how fast such a form arises is unknown. A hop moves an O or H by over 1.5 Å to another site, or changes what an H is bonded to. It keeps any trapped electrons at every minimum and saddle on its way, and in r²SCAN has a barrier back of at least 0.15 eV. Its barrier is r²SCAN's highest saddle over the start, with no zero-point energy or correction for images. Where it has several, those within 0.1 eV of that one were tested too, and some lower ones, as where its prefactor is large. Its rate adds the waiting time over any of them that lengthens the wait by a quarter or more in some method. An untested one may still be the slowest. A rate is along that one way, and counts no time in any minimum but the start. A hop's end may fall further. A single hop may be undone, so these aren't the activation energies of diffusion. Climbing-image nudged elastic bands (NEBs) ran towards the likeliest neighbouring minima. A saddle was sought at each hump, and any that converged was relaxed down both sides, until saddles, or NEBs with no hump, joined the two ends, or a few rounds had run. The lowest hops found are given, with each sort of end in turn. Rates are from harmonic transition-state theory with quantum modes and no thermal expansion, times Skodje and Truhlar's tunnelling factor for a parabolic barrier. A prefactor is one saddle's rate divided by exp(−barrier/kT), so it includes the zero-point energy, which the barrier leaves out. Every method's rate has r²SCAN's prefactor, in which any other mode within 15 cm⁻¹ of zero counts as 15. The modes are the whole cell's, at the lower cutoff. Structures and charges are r²SCAN's. A metal counts as bonded to O and to H within 2.65 and 2.45 Å for In and 2.75 and 2.45 Å for Hf. A bond to O is broken or made if it passes that by 0.15 Å on both sides. Coordinates are in Å from the O, the vacant site, the H or the middle of two H.", "film's_making": "The film is modelled by 6 cubic and periodic cells of 155 atoms, with no surface and no hydrogen of their own. They're fully oxidised (In at +3, Hf at +4), so no cation dopes them, and they have no carriers. A learned potential cooled each from a melt, at 30 K/ps from 1,900 to 700 K, at no pressure. Its cations began mixed at random, and cells so small can't show whether they would separate. 5 more of this film's cells were dropped for beginning to crystallise. r²SCAN relaxed the cells to zero pressure, though a cube keeps a shear stress, mostly of 1 to 2 GPa, and aged them: it put a vacancy (neutral, and +2) or a proton at each O, or a hydride beside each metal atom, relaxed, undid that and relaxed again, and kept forms that were over 0.04 eV lower with no O–O or metal–metal bond. A wider search can still find lower ones. A sputtered or ALD film isn't made so, and its structure may differ.", "known_errors": "A random sample of defects was repeated, across some tens of amorphous oxides of In or Sn with various other cations. At the same structures, 55 r²SCAN barriers differed in VASP by 0.04 eV (root mean square; 5% of their mean). Against the RPA at the same structures, 227 barriers differed by 14% of their mean in r²SCAN, 8% in HSE06, 7% in DD-PBE0 and 18% in HISS (root mean squares). On average r²SCAN's were 7% lower, and HISS's 7% higher. The following tests are of the same methods in amorphous In–Ga–Zn oxides, and not in this film. At 34 sites r²SCAN's search was repeated with twice the effort and another seed. Of their 50 lowest barriers, 37 stayed within 0.05 eV. The rest moved by a median of 24%, and three several-fold, mostly as the defect began in another form. At the full cutoff and with opposite finite differences, 12 hops' r²SCAN prefactors moved by 0.08 of a decade (root mean square; 20%), but the harmonic approximation itself wasn't tested. Converged again in cells eight times as large, in r²SCAN at the lower cutoff, 61 barriers moved by 0.10 eV (root mean square; 12% of their mean), and most where the defect rearranges the film widely. Nine more had saddles whose filled level lay over r²SCAN's conduction edge or within 0.3 eV of it, and at least four of those ionised. Even with their electrons kept at the defect, the nine fell by 25% on average (17% in HSE06 at those structures), and two by over 75%. ", "lab_check": "Nothing that this method gives for defects in this film has been checked against measurements. Against six measured amorphous oxides with Sn or Mg, HSE06's gaps were on average 31% too narrow, and HISS's and DD-PBE0's 12 and 15% off (root mean squares). What follows is of the same method in oxides of In, Ga and Zn alone. We found no measured barrier or rate that is known to be this defect's, so these values are unchecked. Models of films' anneals and transistors' drift that were built on like calculations have missed their tests against measurements.", "cell": {"atoms": "In50 Hf10 O95", "side_Å": 12.64, "film's_density_g/cm³": 7.47}, "site": "cell 1, site 91 (In4), an O that was chosen at random, apart from its cell's others", "charges": [{"charge": "+2", "start": {"vacant_O_site_in_the_perfect_film,_which_isn't_the_chosen_one": {"its_metals_(and_how_many_O_each_has)": "Hf at 2.04 Å (6 O), In at 2.10 Å (6 O), In at 2.34 Å (6 O), In at 2.43 Å (6 O)", "Bader_charge_e": -1.31, "electron's_potential_energy_over_the_mean_at_O_eV": 0.62}}, "search": "22 relaxations at neighbouring places, 26 NEBs and 25 saddles", "hops": [{"hop": "the vacancy moves", "found_by": "the search from cell 1, site 90 (In3Hf), which reached this same start", "saddles_on_the_way": 2, "film's_change": {"furthest_move": "O by 1.75 Å", "move_over_0.5_Å": "6 O", "bonds_broken": "7 In–O and 1 Hf–O", "bonds_made": "5 In–O and 2 Hf–O"}, "saddle": {"its_unstable_mode_moves_most": "O", "moving_O's_metals": "In at 2.13 Å (5 O), In at 2.16 Å (6 O), In at 2.29 Å (6 O)", "atoms_within_3.5_Å_of_the_moving_O_xyz": "O 0.00 0.00 0.00; In 1.03 -1.85 0.22; In -1.31 1.71 -0.02; In 0.98 0.43 -2.02; O 0.41 -1.79 -1.87; O -1.15 0.76 -2.45; In -1.71 -1.22 -1.93; O 0.46 2.80 -0.34; In 2.28 1.94 0.61; O 2.83 0.63 -1.00; O 0.01 0.47 3.06; O -2.63 0.64 1.51; In -2.50 -1.40 1.65; O -2.39 -2.35 -0.25", "imaginary_wavenumber_cm⁻¹": 89}, "end": {"metals_about_the_emptied_site": "In4"}, "end_over_the_start_eV": {"r²SCAN": 0.65, "HSE06": 0.62, "DD-PBE0": 0.62, "HISS": 0.62, "HSE06, relaxed": 0.59}, "barrier_eV": {"r²SCAN": 0.81, "HSE06": 0.84, "DD-PBE0": 0.84, "HISS": 0.92, "HSE06, relaxed": 0.8}, "barrier's_range_across_methods": {"eV": 0.11, "percent_of_their_mean": 13}, "zero-point_change_eV": -0.01, "rates": {"100 °C": {"prefactor_THz": 3.2, "log10_of_the_rate_per_second": {"r²SCAN": 1.6, "HSE06": 1.1, "DD-PBE0": 1.2, "HISS": 0.1, "HSE06, relaxed": 1.6}, "range_in_decades": 1.5}, "250 °C": {"prefactor_THz": 3.2, "log10_of_the_rate_per_second": {"r²SCAN": 4.7, "HSE06": 4.4, "DD-PBE0": 4.5, "HISS": 3.7, "HSE06, relaxed": 4.8}, "range_in_decades": 1.1}, "400 °C": {"prefactor_THz": 3.2, "log10_of_the_rate_per_second": {"r²SCAN": 6.5, "HSE06": 6.2, "DD-PBE0": 6.2, "HISS": 5.6, "HSE06, relaxed": 6.5}, "range_in_decades": 0.8}}}, {"hop": "the vacancy moves", "saddles_on_the_way": 2, "film's_change": {"furthest_move": "O by 1.88 Å", "move_over_0.5_Å": "5 O and 1 In", "bonds_broken": "5 In–O and 1 Hf–O", "bonds_made": "6 In–O and 1 Hf–O"}, "saddle": {"its_unstable_mode_moves_most": "O", "moving_O's_metals": "In at 1.99 Å (5 O), In at 2.02 Å (6 O), In at 2.51 Å (6 O), Hf at 2.52 Å (6 O)", "atoms_within_3.5_Å_of_the_moving_O_xyz": "O 0.00 0.00 0.00; In 0.01 1.29 1.51; In -1.04 -0.64 -1.61; O 0.14 -2.36 -0.48; In 2.06 -1.30 -0.58; Hf -0.29 -2.01 1.50; O 1.73 -1.32 1.51; O -0.54 -0.33 2.73; O 0.50 0.06 -2.87; O 1.95 1.28 2.37; O -1.88 2.14 1.75; O -3.21 0.74 -0.81; O 3.21 0.29 -1.07", "imaginary_wavenumber_cm⁻¹": 98}, "end": {"metals_about_the_emptied_site": "In3"}, "end_over_the_start_eV": {"r²SCAN": 0.77, "HSE06": 0.6, "DD-PBE0": 0.62, "HISS": 0.48, "HSE06, relaxed": 0.6}, "barrier_eV": {"r²SCAN": 0.98, "HSE06": 0.88, "DD-PBE0": 0.89, "HISS": 0.85, "HSE06, relaxed": 0.87}, "barrier's_range_across_methods": {"eV": 0.13, "percent_of_their_mean": 15}, "zero-point_change_eV": 0.05, "rates": {"100 °C": {"prefactor_THz": 0.093, "log10_of_the_rate_per_second": {"r²SCAN": -2.3, "HSE06": -1.0, "DD-PBE0": -1.1, "HISS": -0.5, "HSE06, relaxed": -0.7}, "range_in_decades": 1.8}, "250 °C": {"prefactor_THz": 0.12, "log10_of_the_rate_per_second": {"r²SCAN": 1.6, "HSE06": 2.6, "DD-PBE0": 2.5, "HISS": 2.9, "HSE06, relaxed": 2.7}, "range_in_decades": 1.3}, "400 °C": {"prefactor_THz": 0.13, "log10_of_the_rate_per_second": {"r²SCAN": 3.8, "HSE06": 4.5, "DD-PBE0": 4.4, "HISS": 4.7, "HSE06, relaxed": 4.6}, "range_in_decades": 1.0}}}, {"hop": "the vacancy moves", "saddles_on_the_way": 2, "at_the_highest": "a rearrangement on the way", "film's_change": {"furthest_move": "O by 2.02 Å", "move_over_0.5_Å": "6 O", "bonds_broken": "3 In–O", "bonds_made": "6 In–O and 1 Hf–O"}, "saddle": {"its_unstable_mode_moves_most": "O", "moving_O's_metals": "In at 2.02 Å (6 O), Hf at 2.09 Å (7 O), In at 2.09 Å (6 O)", "atoms_within_3.5_Å_of_the_moving_O_xyz": "O 0.00 0.00 0.00; In 1.36 0.74 -1.30; Hf 0.91 -1.38 1.29; In -2.07 0.11 -0.33; O -1.38 -1.59 1.08; O 2.40 -0.75 -0.05; O -1.44 2.25 0.02; In -0.70 1.78 1.95; O 1.14 0.96 2.62; O 1.69 2.51 0.08; O -2.20 0.41 -2.36; O 1.36 -0.80 -2.94; In 0.31 -2.41 -2.46", "imaginary_wavenumber_cm⁻¹": 93}, "end": {"metals_about_the_emptied_site": "In3Hf"}, "end_over_the_start_eV": {"r²SCAN": 0.7, "HSE06": 0.81, "DD-PBE0": 0.8, "HISS": 0.95, "HSE06, relaxed": 0.82}, "barrier_eV": {"r²SCAN": 1.28, "HSE06": 1.36, "DD-PBE0": 1.35, "HISS": 1.48, "HSE06, relaxed": 1.36}, "barrier's_range_across_methods": {"eV": 0.19, "percent_of_their_mean": 14}, "zero-point_change_eV": -0.04, "other_saddles_that_slow_it": [{"over_r²SCAN's_highest_eV": {"r²SCAN": -0.08, "HSE06": -0.09, "DD-PBE0": -0.09, "HISS": -0.11}, "imaginary_wavenumber_cm⁻¹": 86, "zero-point_change_eV": -0.03, "prefactor_THz": {"100 °C": 17.0, "250 °C": 16.0, "400 °C": 16.0}}], "rates": {"100 °C": {"prefactor_THz": 81.0, "log10_of_the_rate_per_second": {"r²SCAN": -3.6, "HSE06": -4.5, "DD-PBE0": -4.4, "HISS": -6.1, "HSE06, relaxed": -4.5}, "range_in_decades": 2.5}, "250 °C": {"prefactor_THz": 72.0, "log10_of_the_rate_per_second": {"r²SCAN": 1.2, "HSE06": 0.6, "DD-PBE0": 0.7, "HISS": -0.5, "HSE06, relaxed": 0.6}, "range_in_decades": 1.7}, "400 °C": {"prefactor_THz": 69.0, "log10_of_the_rate_per_second": {"r²SCAN": 3.9, "HSE06": 3.4, "DD-PBE0": 3.5, "HISS": 2.6, "HSE06, relaxed": 3.4}, "range_in_decades": 1.3}}, "notes": ["Its rates count the other saddle given too, while the barrier and the prefactor beside them are those of r²SCAN's highest alone. A height over it is from single points at both saddles, as the search left them, with spin tested only at a narrow gap. Relaxed HSE06 takes HSE06's."]}, {"hop": "the vacancy moves", "saddles_on_the_way": 1, "film's_change": {"furthest_move": "O by 2.21 Å", "move_over_0.5_Å": "5 O", "bonds_broken": "4 In–O and 1 Hf–O", "bonds_made": "7 In–O"}, "saddle": {"its_unstable_mode_moves_most": "O", "moving_O's_metals": "In at 2.09 Å (6 O), In at 2.13 Å (6 O), In at 2.42 Å (6 O)", "atoms_within_3.5_Å_of_the_moving_O_xyz": "O 0.00 0.00 0.00; In 1.21 -0.49 -1.63; In -1.72 -1.24 -0.24; In -0.59 1.12 2.06; O 0.33 2.51 0.78; O -0.18 -2.10 -1.72; O -2.38 0.22 1.34; In 0.94 -1.82 1.82; O 1.51 0.24 2.28; In 2.41 1.26 0.67; O 1.60 1.77 -1.62; O -1.04 -2.27 1.54; Hf -0.19 2.80 -1.18; O 3.10 -0.23 -0.71; O -2.19 2.22 -1.33", "imaginary_wavenumber_cm⁻¹": 136}, "end": {"metals_about_the_emptied_site": "In3Hf"}, "end_over_the_start_eV": {"r²SCAN": 1.31, "HSE06": 1.5, "DD-PBE0": 1.49, "HISS": 1.74, "HSE06, relaxed": 1.47}, "barrier_eV": {"r²SCAN": 1.47, "HSE06": 1.67, "DD-PBE0": 1.66, "HISS": 1.93, "HSE06, relaxed": 1.67}, "barrier's_range_across_methods": {"eV": 0.46, "percent_of_their_mean": 27}, "zero-point_change_eV": -0.07, "rates": {"100 °C": {"prefactor_THz": 28.0, "log10_of_the_rate_per_second": {"r²SCAN": -6.5, "HSE06": -9.1, "DD-PBE0": -9.0, "HISS": -12.7, "HSE06, relaxed": -9.1}, "range_in_decades": 6.2}, "250 °C": {"prefactor_THz": 21.0, "log10_of_the_rate_per_second": {"r²SCAN": -0.9, "HSE06": -2.7, "DD-PBE0": -2.7, "HISS": -5.3, "HSE06, relaxed": -2.8}, "range_in_decades": 4.4}, "400 °C": {"prefactor_THz": 19.0, "log10_of_the_rate_per_second": {"r²SCAN": 2.2, "HSE06": 0.8, "DD-PBE0": 0.8, "HISS": -1.2, "HSE06, relaxed": 0.8}, "range_in_decades": 3.4}}}]}, {"charge": "0", "start": {"vacant_O_site_in_the_perfect_film": {"its_metals_(and_how_many_O_each_has)": "In at 2.02 Å (5 O), In at 2.22 Å (6 O), In at 2.24 Å (6 O), In at 2.25 Å (6 O)", "Bader_charge_e": -1.28, "electron's_potential_energy_over_the_mean_at_O_eV": -0.19}, "trapped_electrons": {"of_the_highest_filled_level": "In with 4 O has 31% (and gains 0.90 e), In with 5 O has 5% (and gains 0.14 e)", "closest_of_those_metals": "In–In at 3.21 Å, against 3.52 in the perfect film"}}, "search": "15 relaxations at neighbouring places, 17 NEBs and 15 saddles", "ionising": "It can give electrons to the conduction band. In r²SCAN the lowest such way found has its top 0.83 eV over the start. That is only an upper bound, and has no rate, since the band lies well over its true edge at this k-point. That way is lower than any hop that was found at this charge, so in r²SCAN it would probably ionise first.", "hops": [{"hop": "the vacancy moves", "saddles_on_the_way": 1, "film's_change": {"furthest_move": "O by 2.86 Å", "move_over_0.5_Å": "2 O and 1 In", "bonds_broken": "3 In–O", "bonds_made": "4 In–O and 1 Hf–O"}, "saddle": {"its_unstable_mode_moves_most": "O", "moving_O's_metals": "In at 2.10 Å (4 O), In at 2.25 Å (5 O), In at 2.32 Å (5 O), In at 2.42 Å (6 O)", "atoms_within_3.5_Å_of_the_moving_O_xyz": "O 0.00 0.00 0.00; In 1.66 1.05 0.75; In 0.41 -0.57 -2.14; In -1.64 -0.69 1.49; In -1.66 1.52 -0.89; O -1.93 -1.97 -0.29; O 0.15 2.42 -1.37; O -1.45 0.14 -2.57; O -0.25 -2.22 2.16; In -0.30 -3.18 0.09; O 0.70 -2.68 -1.75; O 2.55 -0.29 2.12; O 0.89 2.76 1.68; O -1.78 2.88 0.82", "imaginary_wavenumber_cm⁻¹": 194}, "end": {"trapped_electrons": {"of_the_highest_filled_level": "In with 3 O has 22% (and gains 0.71 e), In with 5 O has 10% (and gains 0.30 e)", "closest_of_those_metals": "In–In at 3.10 Å, against 3.69 in the perfect film"}, "metals_about_the_emptied_site": "In3"}, "end_over_the_start_eV": {"r²SCAN": 0.28, "HSE06": 0.34, "DD-PBE0": 0.33, "HISS": 0.39, "HSE06, relaxed": 0.34}, "barrier_eV": {"r²SCAN": 1.32, "HSE06": 1.54, "DD-PBE0": 1.58, "HISS": 1.96, "HSE06, relaxed": 1.55}, "barrier's_range_across_methods": {"eV": 0.64, "percent_of_their_mean": 41}, "zero-point_change_eV": -0.07, "rates": {"100 °C": {"prefactor_THz": 84.0, "log10_of_the_rate_per_second": {"DD-PBE0": -7.4, "HISS": -12.5}, "range_in_decades": 5.1}, "250 °C": {"prefactor_THz": 64.0, "log10_of_the_rate_per_second": {"DD-PBE0": -1.4, "HISS": -5.1}, "range_in_decades": 3.7}, "400 °C": {"prefactor_THz": 56.0, "log10_of_the_rate_per_second": {"DD-PBE0": 1.9, "HISS": -0.9}, "range_in_decades": 2.8}}, "notes": ["At the saddle, in r²SCAN, HSE06 and relaxed HSE06, the highest filled level lies over the conduction edge or within 0.3 eV of it, so in a larger cell the band may take its electrons.", "At the saddle, in HISS, two electrons are unpaired, though the structure was found without spin."]}], "notes": ["The search went on past any minimum in which its electrons stayed on the same two metals, or in the same lone pair of a Sn, Sb or Ge, and counted that as its own site."]}], "note_on_the_runs": "A run of rough relaxations has up to four, with the time of all and the steps of the longest.", "run_times": ["rough r²SCAN relaxations of a search, in our DFT code, 18 runs (154 atoms): 151 to 1,724 s each on 4 vCPUs (AMD EPYC, Intel Xeon).", "rough r²SCAN bands, with their saddles and descents, in our DFT code, 82 runs (154 atoms): 225 to 3,293 s each on 4 vCPUs (AMD EPYC, Intel Xeon).", "r²SCAN saddle search and single point, in our DFT code, 7 runs (154 atoms): 292 to 610 s each on 8 vCPUs (AMD EPYC, Intel Xeon).", "single points in HSE06, DD-PBE0, HISS, with the search for lower states, in our DFT code, 5 runs (154 atoms): 48 to 95 s each on one H100.", "HSE06 saddle search and single point, in our DFT code, 6 runs (154 atoms): 752 to 3,525 s each on 16 vCPUs (AMD EPYC, Intel Xeon).", "r²SCAN relaxation and single point, in our DFT code, 8 runs (154 atoms): 203 to 952 s each on 8 vCPUs (AMD EPYC, Intel Xeon).", "single points in HSE06, DD-PBE0, HISS, with the search for lower states, in our DFT code, 8 runs (154 atoms): 750 to 2,198 s each on 16 vCPUs (AMD EPYC, Intel Xeon).", "HSE06 relaxation and single point, in our DFT code, 4 runs (154 atoms): 443 to 1,394 s each on 16 vCPUs (AMD EPYC, Intel Xeon).", "the whole cell's rough r²SCAN force constants, by finite differences, in our DFT code, 9 runs (154 atoms): 150 to 219 s each on one H100.", "HSE06 relaxation and single point, in our DFT code, 3 runs (154 atoms): 25 to 42 s each on one H100.", "the whole cell's rough r²SCAN force constants, by finite differences, in our DFT code, 2 runs (154 atoms): 2,917 to 7,983 s each on 16 vCPUs (AMD EPYC, Intel Xeon).", "single points in HSE06, DD-PBE0, HISS, with the search for lower states, in our DFT code (154 atoms): 4,925 s on 32 vCPUs (AMD EPYC).", "single points in r²SCAN, HSE06, DD-PBE0, HISS, with the search for lower states, in our DFT code, 2 runs (154 atoms): 63 to 69 s each on one H100.", "HSE06 saddle search and single point, in our DFT code (154 atoms): 32 s on one H100."]}